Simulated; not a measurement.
{"series": "Adsorption of ammonia and the primary amines, RNH2, on 4H-SiC(0001), with one OH on each top Si atom", "what_changes": "the group R", "about": "These values are gathered from the members' own records, and the series may have further members that aren't given here. A pair of members is compared in the methods that have both. The methods disagree on it if two put it in opposite orders, each by more than any stated margin, and it's otherwise too close to tell if one is within that margin. Signs are counted likewise. A percentage is null where the mean size is within the margin. Agreement between methods doesn't show that they're right.", "quantities": [{"quantity": "adsorption energy, in eV", "methods_and_checks": ["Plane-wave PAW DFT, with one adsorbate in a periodic slab's cell. A learned potential proposed the poses, r²SCAN+rVV10 relaxed the best, and the other functionals took its lowest structure, which they relaxed again on metals and left as it was elsewhere, so another form may be lower in them. Each value is for the lowest structure found in which the adsorbate stays whole, counted from the clean slab and the free adsorbate, and is negative for binding. A member that reacted in every start, or in effect in its lowest structure, is missing. Reactions weren't searched for and no barrier was calculated, so a member with no remark on a lower product may be only metastable too. Members can also differ in their cell, as each one's coverage shows, and unlike surfaces in their slab's thickness and in how fully they're ended."], "members": [{"member": "NH3", "note": "1.0 per nm²; hydrogen-bonded; its class is unchecked against measurements", "r²SCAN+rVV10": -0.46, "rev-vdW-DF2": -0.44, "RPBE-D3": -0.37, "HSE06-D3": -0.45, "ωB97M-V": -0.39}, {"member": "BuNH2", "note": "1.0 per nm²; hydrogen-bonded; its class is unchecked against measurements", "r²SCAN+rVV10": -0.75, "rev-vdW-DF2": -0.7, "RPBE-D3": -0.64, "HSE06-D3": -0.73, "ωB97M-V": -0.7}, {"member": "aniline", "note": "1.0 per nm²; hydrogen-bonded; its class is unchecked against measurements", "r²SCAN+rVV10": -0.64, "rev-vdW-DF2": -0.56, "RPBE-D3": -0.54, "HSE06-D3": -0.64, "ωB97M-V": -0.67}], "agreement": {"margin": 0.05, "all methods": {"on_each_member's_sign": {"agree": 3, "disagree": 0}, "on_each_pair's_order": {"agree": 2, "disagree": 0, "too_close_to_tell": 1}}, "rev-vdW-DF2 against r²SCAN+rVV10": {"on_each_member's_sign": {"agree": 3, "disagree": 0}, "on_each_pair's_order": {"agree": 3, "disagree": 0}, "mean_difference": 0.05, "mean_absolute_difference_as_percent_of_the_mean_size": 8.1, "mean_absolute_difference_in_changes_between_members_as_percent_of_their_mean_size": 20.7}, "RPBE-D3 against r²SCAN+rVV10": {"on_each_member's_sign": {"agree": 3, "disagree": 0}, "on_each_pair's_order": {"agree": 3, "disagree": 0}, "mean_difference": 0.1, "mean_absolute_difference_as_percent_of_the_mean_size": 16.2, "mean_absolute_difference_in_changes_between_members_as_percent_of_their_mean_size": 6.9}, "HSE06-D3 against r²SCAN+rVV10": {"on_each_member's_sign": {"agree": 3, "disagree": 0}, "on_each_pair's_order": {"agree": 3, "disagree": 0}, "mean_difference": 0.01, "mean_absolute_difference_as_percent_of_the_mean_size": 1.6, "mean_absolute_difference_in_changes_between_members_as_percent_of_their_mean_size": 6.9}, "ωB97M-V against r²SCAN+rVV10": {"on_each_member's_sign": {"agree": 3, "disagree": 0}, "on_each_pair's_order": {"agree": 2, "disagree": 0, "too_close_to_tell": 1}, "mean_difference": 0.03, "mean_absolute_difference_as_percent_of_the_mean_size": 8.1, "mean_absolute_difference_in_changes_between_members_as_percent_of_their_mean_size": 34.5}}}]}